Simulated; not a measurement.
{"formula": "FrAlSe2", "space_group": "C2/c", "property": "orbital make-up of the electronic states", "method": {"name": "r²SCAN+rVV10, with Löwdin's projections of the states", "program": "our DFT code", "known_error": "In our tests on 61 crystals, our DFT code and VASP agreed within 0.05 eV on a centre and 1 point on a share nine times in ten, but another choice of orbitals often changes a share by 10 to 60% of itself, and typically moves a centre by 0.1 eV, or by 0.3 for an early metal's d and 0.7 for a metal's p."}, "notes": ["Our DFT code projects the states on free atoms' orbitals, made orthogonal by Löwdin's method, and our own script averages over energy, so counts and shares are approximate.", "A shell's centre is the mean energy of the middle 80% of its filled states, over all its element's atoms, and its marks are the means around their 10% and 90% points. Its count includes its share of the bonds, so a formally empty shell has one too.", "Energies are from the valence-band top, and states are counted down to −17 eV. A shell may have gaps between its marks, so its centre is a mean and needn't be a level. Weight in a distant band can pull a mark far out, and the centre too.", "The shares of the highest filled and the lowest empty state are means over any states that are degenerate with them. Those within 0.3 eV can differ, since a flatter band nearby can outweigh that state.", "These states are calculated without spin–orbit coupling, which would split Se 4p.", "The remaining notes are on the crystal's structure and ground state.", "Nearly all the compounds of Fr from which the hull is built are copies of like elements' compounds, so a missing competing phase is likelier than usual.", "The gap in r²SCAN+rVV10 is typically 20 to 30% too narrow, by our tests."], "caution": "Some of these results are doubtful; see the notes after them.", "structure": {"cell": {"a": 7.717, "b": 12.805, "c": 6.061, "beta": 112.93}, "sites": [["Fr", "4e", 0, 0.1441, 0.25], ["Al", "4e", 0, 0.502, 0.25], ["Se", "8f", 0.1834, 0.3973, 0.0943]], "relaxed_in": "r²SCAN+rVV10", "starting_structure": "a guess, made by putting other elements into another crystal's structure, with its cell estimated from like compounds, by learned potentials and a fit to DFT's volumes"}, "values": {"filled_shells": {"Al 3p": {"electrons_per_atom": 1.7, "centre_eV": null, "lower_mark_eV": null, "upper_mark_eV": -1.5}, "Se 4p": {"electrons_per_atom": 4.8, "centre_eV": -1.65, "lower_mark_eV": -4.1, "upper_mark_eV": -0.4}}, "shares_within_0.3_eV_of_the_valence_band_top_percent": {"Se 4p": 97, "the rest": 2}, "shares_within_0.3_eV_of_the_conduction_band_bottom_percent": {"Se 4p": 6, "the rest": 93}, "shares_of_the_highest_filled_state_percent": {"Se 4p": 99, "the rest": 1}, "shares_of_the_lowest_empty_state_percent": {"Se 4p": 3, "the rest": 96}}, "ground_state": {"method": "r²SCAN+rVV10", "program": "our DFT code", "energy_above_hull_meV_per_atom": 0, "magnetic_order": "none"}, "notes_on_the_results": {"notes": ["Part of Al 3p lies far down, among the s bands, which pull its lower mark down to −12.2 eV, and can pull its centre too, which comes out at −5.57 eV, so neither is given as a value.", "The rest of the states lies in shells that aren't named, such as most elements' outer s, or in no orbital, as between the atoms. At the conduction-band bottom it is so large that the named shells are a poor description. Most metals' empty p shells aren't projected on, so their neighbours' counts and shares take in part of that weight."]}, "run_times": {"this_property": ["Our DFT code, r²SCAN+rVV10 single point with density of states (8 atoms, 80 k-points, 810-point k-mesh for the density of states): 40 s on 16 vCPUs (Intel Xeon)."]}}